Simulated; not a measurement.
{"series": "Adsorption of SiH2Cl2 on H-ended Ge", "what_changes": "the face", "about": "These values are gathered from the members' own records, and the series may have further members that aren't given here. A pair of members is compared in the methods that have both. The methods disagree on it if two put it in opposite orders, each by more than any stated margin, and it's otherwise too close to tell if one is within that margin. Signs are counted likewise. A percentage is null where the mean size is within the margin. Agreement between methods doesn't show that they're right.", "quantities": [{"quantity": "adsorption energy, in eV", "methods_and_checks": ["Plane-wave PAW DFT, with one adsorbate in a periodic slab's cell. A learned potential proposed the poses, r²SCAN+rVV10 relaxed the best, and the other functionals took its lowest structure, which they relaxed again on metals and left as it was elsewhere, so another form may be lower in them. Each value is for the lowest structure found in which the adsorbate stays whole, counted from the clean slab and the free adsorbate, and is negative for binding. A member that reacted in every start, or in effect in its lowest structure, is missing. Reactions weren't searched for and no barrier was calculated, so a member with no remark on a lower product may be only metastable too. Members can also differ in their cell, as each one's coverage shows, and unlike surfaces in their slab's thickness and in how fully they're ended."], "members": [{"member": "Ge(100)-(2×1), with one H on each dimer atom", "note": "0.8 per nm²; no bond to the surface; its class is unchecked against measurements", "r²SCAN+rVV10": -0.31, "rev-vdW-DF2": -0.26, "RPBE-D3": -0.27, "HSE06-D3": -0.44, "ωB97M-V": -0.41}, {"member": "Ge(110), with one H on each top Ge atom", "note": "0.7 per nm²; no bond to the surface; its class is unchecked against measurements", "r²SCAN+rVV10": -0.27, "rev-vdW-DF2": -0.25, "RPBE-D3": -0.27, "HSE06-D3": -0.37, "ωB97M-V": -0.33}, {"member": "Ge(111), with one H on each top Ge atom", "note": "0.8 per nm²; no bond to the surface; its class is unchecked against measurements", "r²SCAN+rVV10": -0.23, "rev-vdW-DF2": -0.23, "RPBE-D3": -0.25, "HSE06-D3": -0.36, "ωB97M-V": -0.29}], "agreement": {"margin": 0.05, "all methods": {"on_each_member's_sign": {"agree": 3, "disagree": 0}, "on_each_pair's_order": {"agree": 0, "disagree": 0, "too_close_to_tell": 3}}, "rev-vdW-DF2 against r²SCAN+rVV10": {"on_each_member's_sign": {"agree": 3, "disagree": 0}, "on_each_pair's_order": {"agree": 0, "disagree": 0, "too_close_to_tell": 3}, "mean_difference": 0.0233, "mean_absolute_difference_as_percent_of_the_mean_size": 8.6, "mean_absolute_difference_in_changes_between_members_as_percent_of_their_mean_size": 62.5}, "RPBE-D3 against r²SCAN+rVV10": {"on_each_member's_sign": {"agree": 3, "disagree": 0}, "on_each_pair's_order": {"agree": 0, "disagree": 0, "too_close_to_tell": 3}, "mean_difference": 0.00667, "mean_absolute_difference_as_percent_of_the_mean_size": 7.4, "mean_absolute_difference_in_changes_between_members_as_percent_of_their_mean_size": 75.0}, "HSE06-D3 against r²SCAN+rVV10": {"on_each_member's_sign": {"agree": 3, "disagree": 0}, "on_each_pair's_order": {"agree": 1, "disagree": 0, "too_close_to_tell": 2}, "mean_difference": -0.12, "mean_absolute_difference_as_percent_of_the_mean_size": 44.4, "mean_absolute_difference_in_changes_between_members_as_percent_of_their_mean_size": 37.5}, "ωB97M-V against r²SCAN+rVV10": {"on_each_member's_sign": {"agree": 3, "disagree": 0}, "on_each_pair's_order": {"agree": 1, "disagree": 0, "too_close_to_tell": 2}, "mean_difference": -0.0733, "mean_absolute_difference_as_percent_of_the_mean_size": 27.2, "mean_absolute_difference_in_changes_between_members_as_percent_of_their_mean_size": 50.0}}}]}